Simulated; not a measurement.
{"formula": "BaNi5Si2", "space_group": "Immm", "property": "Bader charges", "method": {"name": "r²SCAN, with Bader's analysis of the density", "program": "our DFT code", "known_error": "In our tests on over 100 crystals, our DFT code's and VASP's mean charges of an element differed by 0.01 e in the median, and by about 0.3 e at most, in perchlorates, where our DFT code's match a calculation with all the electrons."}, "notes": ["Sites are numbered by element in the order of the structure's list, and are given only where an element's atoms differ by 0.05 e or more.", "A Bader charge is not an oxidation state: in a salt it's usually smaller, and in an alloy it also counts how the atoms share the space.", "Our own script averages the atoms' charges, and gives any maximum of the density on a bond between two like atoms of a non-metal or metalloid to those atoms.", "Electrons between the atoms, as in an electride, count as an atom's unless the density has a maximum there."], "values": {"mean_charges_e": {"Ba": 1.17, "Ni": -0.34, "Si": 0.27}, "charges_of_unlike_sites_e": {"Ni1": -0.29, "Ni2": -0.35}, "mean_basin_volumes_Å3": {"Ba": 22.9, "Ni": 14.3, "Si": 12.7}}, "structure": {"cell": {"a": 3.688, "b": 6.575, "c": 9.887}, "sites": [["Ba", "2a", 0, 0, 0], ["Ni", "2d", 0.5, 0, 0.5], ["Ni", "8l", 0, 0.1853, 0.3312], ["Si", "4j", 0.5, 0, 0.273]], "relaxed_in": "r²SCAN", "starting_structure": "a guess, made by putting other elements into a known structure and scaling its cell"}, "ground_state": {"method": "r²SCAN", "program": "our DFT code", "energy_above_hull_meV_per_atom": 136, "magnetic_order": "none"}, "run_times": {"this_property": ["Our DFT code, r²SCAN single point with Bader charges (8 atoms, 864 k-points): 43 s on 4 vCPUs (AMD EPYC)."]}}